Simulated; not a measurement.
{"property": "nucleation of a metal on a surface: a small cluster, flat against heaped", "metal": "Rh", "atoms": 3, "substrate": "Ta(110)", "series": ["Rh clusters on Ta(110), by the number of atoms", "Clusters of 3 atoms on Ta(110), by the metal", "Clusters of 3 Rh atoms, by the substrate"], "slab": "The slab was cut from the bulk crystal, and its lowest 48 atoms are held. Its cell has 96 atoms.", "method": "Plane-wave PAW DFT, with a dipole correction, a 3×3 k-mesh and 0.15 eV of Gaussian smearing, from which the energies are extrapolated to none. r²SCAN+rVV10 (cutoff 450 eV) chose the structures. RPBE (420 eV) and PBEsol (420 eV) relaxed those again wherever they give a value, with no wider search. Each of these has its own lattice constant. In the DFT code each final energy had a search for lower electronic states with collinear spins, which doesn't try every magnetic order. There is no spin–orbit, zero-point or thermal term, and no vibrations were calculated. The free atom is in each method's lowest state, which needn't be the real atom's.", "search": "The learned potentials PET-MAD-S v1.6.0 and PET-OMat-S v1.0.0 (with D3) relaxed 200 random, grown and altered starts, and any that split or came within 4.3 Å of its periodic image was dropped. r²SCAN+rVV10 at 450 eV on a 2×2 k-mesh shifted off Γ began to relax 8 of their low structures, and went on with 4, of which 1 had the full settings. A potential also chose some of the relaxations' steps, but every structure here ends on DFT's own forces (at most 0.06 eV/Å, or 0.08 in the other relaxed methods).", "definitions": "A cluster is heaped if an atom sits on top of others, or stands over 1.2 Å above one and clearly further from the slab, so an upright one counts. Any other is called flat, and can be tilted, puckered or even three-dimensional. Either may be a saddle. One under which a bond of the slab has parted counts apart, as reacted. Reactions, alloying and defects weren't searched for. But for their difference, the energies are of the lower of flat and heaped, and a positive binding is a gain.", "known_errors": "This method missed our own marks against measurements. In r²SCAN+rVV10, dimers' binding on metals had a median error of 47% (0.09 eV; always guessing the measured median gives 34%), too strong in 6 of 14, with the right sign in 10 of 11 changes over 0.1 eV. Lone atoms' binding, nearly all on metals, had a median error of 26% (0.53 eV; always guessing the measured median gives 15%), too strong in 21 of 26, with the right sign in 48 of 62 changes over 0.1 eV. Whether the flat cluster of six is the lower gave the observed wetting in 50 of 59 pairs, and wrongly said 'wets' in 9 and 'does not wet' in 0, while guessing that metals alone are wetted gets 50. No nitride, silica or passivated face was among these. A search of twice the effort from another seed, on 25 random pairs of this sort, ended over 0.1 eV lower for 8 of 129 structures and as much higher for 1 (by at most 1.2 eV, or 11% of that one's binding against free atoms). It found 6 forms that the first hadn't, and missed 3. With a denser mesh (and a metal one layer thicker) or a wider sheet, the binding per atom of 12 clusters of four against free atoms moved by at most 0.09 eV (2%). Heaped less flat moved by at most 0.11 eV (10% of its mean size), but for one case whose new search missed the lowest heap, by 2.0 eV.", "energies_eV": {"binding per atom, against lone adatoms": {"r²SCAN+rVV10": -0.06, "RPBE": -0.09, "PBEsol": -0.02}, "binding of the last atom, against a lone adatom": {"r²SCAN+rVV10": -0.02, "RPBE": -0.07, "PBEsol": 0.06}, "energy per atom over the bulk metal": {"r²SCAN+rVV10": -0.91, "RPBE": -1.08, "PBEsol": -0.72}, "binding per atom, against free atoms": {"r²SCAN+rVV10": 6.69, "RPBE": 6.06, "PBEsol": 7.39}}, "agreement_on_the_sign": {"binding per atom, against lone adatoms": "too close to tell, as a value is within 0.04 eV of zero"}, "forms_not_found": {"heaped": "The potentials' search gave no heaped structure, so DFT tried none."}, "structures_in_r²SCAN+rVV10": {"surface_cell_ang": [[11.41, -8.07], [7.61, 10.76]], "flat": {"shape": "a line", "raised_atoms": 0, "distances_between_neighbours_ang": [2.88, 2.88], "each_atom's_nearest_in_the_slab_ang": ["Ta 2.45, Ta 2.48", "Ta 2.46, Ta 2.47", "Ta 2.45, Ta 2.47"], "heights_over_the_clean_slab's_highest_atom_but_H_ang": [1.81, 1.83, 1.81], "largest_move_of_a_slab_atom_but_H_ang": 0.11, "bader_charge_e": -2.58, "atoms'_Hirshfeld_moments_muB": [0.0, 0.0, 0.0], "moment_of_the_cell_muB": 0.0, "work_function_eV": 4.69, "binding_within_the_cluster_lifted_off_and_frozen_eV": 2.78, "binding_of_that_frozen_cluster_to_the_slab_eV": 17.3, "distance_to_its_periodic_image_ang": 9.9, "atoms_from_its_middle_ang": ["Rh -0.91 2.73 -0.01", "Rh 0.00 0.00 0.01", "Rh 0.91 -2.73 -0.01"], "nearest_slab_atoms_ang": ["Ta 0.03 4.08 -1.83", "Ta -0.01 -4.10 -1.83", "Ta 0.98 1.38 -1.78", "Ta -0.95 -1.40 -1.78", "Ta 1.94 -1.34 -1.77", "Ta -1.92 1.32 -1.77", "Ta -2.82 4.02 -1.72", "Ta 2.84 -4.04 -1.72"]}}, "lone_adatom": {"binding_against_the_free_atom_eV": {"r²SCAN+rVV10": 6.76, "RPBE": 6.16, "PBEsol": 7.41}, "in_r²SCAN+rVV10": {"each_atom's_nearest_in_the_slab_ang": ["Ta 2.45, Ta 2.45"], "heights_over_the_clean_slab's_highest_atom_but_H_ang": [1.76], "largest_move_of_a_slab_atom_but_H_ang": 0.08, "bader_charge_e": -0.99, "atoms'_Hirshfeld_moments_muB": [0.0], "moment_of_the_cell_muB": 0.0, "work_function_eV": 4.84}}, "free_atom's_unpaired_electrons": {"r²SCAN+rVV10": 3.0, "RPBE": 3.0, "PBEsol": 3.0}, "bulk_metal_cohesive_energy_eV": {"r²SCAN+rVV10": 5.79, "RPBE": 4.99, "PBEsol": 6.68}, "clean_slab_in_r²SCAN+rVV10": {"work_function_eV": 4.99}, "other_runs": "Those of the lone adatom, the clean slab and the other references are in this pair's record of two atoms, and each smaller cluster's in its own.", "run_times": ["search for a cluster's structures on the learned potential PET-MAD-S v1.6.0 (99 atoms): 431 s on 8 vCPUs (AMD EPYC).", "search for a cluster's structures on the learned potential PET-OMat-S v1.0.0 (99 atoms): 251 s on 8 vCPUs (AMD EPYC).", "relaxation of a cluster on the slab, with no result as it ran out of memory, 8 runs: 730 to 1,587 s each on 16 vCPUs (AMD EPYC, Intel Xeon).", "r²SCAN+rVV10 points of a first look at a cluster (first steps chosen on PET-MAD-S v1.6.0, corrected to them), in the DFT code, 5 runs (99 atoms): 481 to 976 s each on 32 vCPUs (AMD EPYC, Intel Xeon).", "r²SCAN+rVV10 points of a first look at a cluster (first steps chosen on PET-OMat-S v1.0.0, corrected to them), in the DFT code, 3 runs (99 atoms): 507 to 603 s each on 32 vCPUs (AMD EPYC, Intel Xeon).", "r²SCAN+rVV10 points that relax a cluster (first steps chosen on PET-MAD-S v1.6.0, corrected to them), in the DFT code, 2 runs (99 atoms): 773 to 1,177 s each on 8 vCPUs (AMD EPYC).", "r²SCAN+rVV10 points that relax a cluster (first steps chosen on PET-OMat-S v1.0.0, corrected to them), in the DFT code, 2 runs (99 atoms): 709 to 776 s each on 8 vCPUs (AMD EPYC).", "r²SCAN+rVV10 points that relax a cluster, with the search for lower states (first steps chosen on PET-MAD-S v1.6.0, corrected to them), in the DFT code (99 atoms): 1,604 s on 32 vCPUs (AMD EPYC).", "RPBE points that relax a cluster, with the search for lower states (first steps chosen on PET-MAD-S v1.6.0, corrected to them), in the DFT code (99 atoms): 541 s on 32 vCPUs (AMD EPYC).", "PBEsol points that relax a cluster, with the search for lower states (first steps chosen on PET-MAD-S v1.6.0, corrected to them), in the DFT code (99 atoms): 559 s on 32 vCPUs (AMD EPYC).", "r²SCAN+rVV10 single points of a cluster lifted off its slab, with the search for lower states, in the DFT code (3 atoms): 687 s on 8 vCPUs (AMD EPYC)."]}